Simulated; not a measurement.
{"material": "P6₃/m Nb₃Se₄(10-10) on Pnma Sr₃SiO(100)", "family": "metals on semiconductors and insulators", "design": {"substrate": "Sr3SiO", "film": "Nb3Se4", "fit": 1}, "method": "One abrupt interface between two stoichiometric slabs in vacuum, at 0 K, with the film strained to the substrate. Indices are on the axes of each space group's standard setting. Each crystal was relaxed beforehand in r²SCAN+rVV10 in VASP. The learned potential PET-MAD ranked its faces and endings, and with D3 chose the arrangement, and but for magnetic metals and some other magnets set the film's thinning and inner displacements and each slab's far face, which DFT holds as they are. r²SCAN+rVV10 in our DFT code (PAW, 480 eV, dipole correction) relaxed up to 6 Å on each side of the interface, and the same atoms of each slab alone, for up to three pairs of endings. The values are those of the pair with the highest work of separation less the cost of its two cuts, which is the potential's less what the bare slabs gain in DFT. Band edges are those of the unstrained bulk crystals in HSE06, plus any spin–orbit shift from r²SCAN in VASP, lined up by the atoms' potentials in each slab's middle, and followed to the interface along any field there.", "check_against_measurements": {"summary": "The barriers were compared with published measurements on 249 pairs, whatever face was measured and with a pair's two barriers related by its measured gap, and were 0.45 eV off for electrons and 0.53 for holes (root mean square), with the largest misses on wide gaps. Their differences between two substrates under one metal beat predicting none, though for electrons only narrowly without the gaps of over 5 eV, but those between two metals on one substrate didn't: they were 0.44 eV off against 0.38, though 70% of those measured at 0.2 eV or more had the right sign. The works were compared with those of 62 pairs, mostly from liquid drops on ceramics or glass and then raised by 28% (the median by which the solid metals' calculated surface energies exceed their liquids' measured surface tensions), and were 0.76 J/m² too high on average, most of all on nitrides, SiC and diamond, and their differences were worse than predicting none (1.04 against 0.54 J/m²). The dipole is unchecked. Where two metals' barriers were calculated to differ by 0.65 eV or more, the measured difference was typically a third of that, so a ranking of metals is the calculation's, and may not hold in real contacts. The 25 electron barriers that were calculated at 0.6 eV or less, with 1.5 eV or more for holes, were 0.5 eV too low on average. About a fifth of the library was added after this comparison: most of its magnets, ordered alloys and semimetals, every crystal of over 24 atoms, and those with Pr, Nd or a noble gas. Eleven electron barriers with those metals, seven of them Cr's, were then 0.77 eV off, or 0.43 without Cr on BN, which was 2.2 eV too low. Three more were stopped unfinished.", "properties": {"electron barrier": {"bar": "missed, with an error in a change of substrate of 0.63 eV, against a bar of 0.40 and 1.31 for predicting no change", "least_change_taken_as_resolved": "0.65 eV"}, "hole barrier": {"bar": "missed, with an error in a change of substrate of 0.80 eV, against a bar of 0.40 and 1.71 for predicting no change", "least_change_taken_as_resolved": "0.8 eV"}}, "failed": {"a barrier's change between two metals on one substrate": "an error of 0.44 eV, against a bar of 0.40 and 0.38 for predicting no change", "work of separation": "an error in a change of 1.04 J/m², against a bar of 0.45 and 0.54 for predicting no change"}}, "known_limit": "Against measurements of liquid metals on crystals with a gap, this method's works of separation did worse than predicting no change. They are those of ideal, clean faces, and can be many times the measured ones, above all on diamond, SiC and nitrides.", "warnings": ["Nothing tests how far the two crystals would react in time, or whether this interface could be grown. Other faces, endings or oxygen contents can give very different values."], "caution": "Some of these results are doubtful; see the notes after them.", "substrate": {"formula": "Sr3SiO", "space_group": "Pnma", "lattice_lengths_A": [7.107, 10.057, 7.12], "face": "(100)", "cells_in_the_ending": 1, "outer_planes_before_relaxing": "Sr₂, Sr₂Si₂O₂ at 1.6 Å", "on_the_relaxed_bare_face": "each element's outermost atom lies at a depth of 0.0 Å for Sr, 1.3 Å for O and 1.5 Å for Si", "hse06_gap_eV": 0.68, "r2scan_rvv10_gap_without_spin_orbit_coupling_eV": 0.47, "spin_orbit_coupling_included": true, "bare_ionisation_energy_eV": 2.05, "bare_electron_affinity_eV": 1.37}, "film": {"formula": "Nb3Se4", "space_group": "P6_3/m", "lattice_lengths_A": [10.063, 10.063, 3.47], "face": "(10-10)", "cells_in_the_ending": 1, "outer_planes_before_relaxing": "Nb, Se at 0.4 Å, Se at 1.5 Å, Nb at 1.9 Å", "on_the_relaxed_bare_face": "each element's outermost atom lies at a depth of 0.0 Å for Nb and 0.2 Å for Se", "note": "The lattice lengths are the unstrained crystal's, and the bare levels the strained film's.", "bare_work_function_eV": 3.67}, "fit": "2 cells of Nb₃Se₄(10-10) on 1 of Sr₃SiO(100), with [0001] along [001], in 71.6 Å² and 126 atoms; the film is strained by +2.6% and −0.1% in the plane and −0.8% along its normal", "values": {"electron_barrier_eV": 0.75, "hole_barrier_eV": -0.06, "work_of_separation_J_per_m2": 1.2, "shortest_distance_across_A": 2.69, "interface_dipole_eV": 1.56}, "standard_errors": {"electron_barrier_eV": 0.2, "hole_barrier_eV": 0.2, "interface_dipole_eV": 0.2}, "definitions": {"electron_barrier_eV": "The substrate's conduction edge less the Fermi level.", "hole_barrier_eV": "The Fermi level less the substrate's valence edge.", "work_of_separation_J_per_m2": "The energy to part the interface into two relaxed slabs, with the film still strained.", "shortest_distance_across_A": "The shortest distance between an atom of the substrate and one of the film.", "interface_dipole_eV": "How far joining raises the film's levels against the substrate's, from where a common vacuum level puts them.", "standard_errors": "Rough allowances for tied endings, a field in a slab, charge in r²SCAN's bands or a semimetal's gap on the k-mesh. They aren't statistical, and leave out the method's own error."}, "search": ["the learned potential PET-MAD, with D3's dispersion, relaxed 32 placings of 2 pairs of endings, and has a work of separation of 1.26 J/m² for this one", "Sr₃SiO ends, before relaxing and in one cell of its face, in Sr₂, Sr₂Si₂O₂ at 1.6 Å", "Nb₃Se₄ ends, before relaxing and in one cell of its face, in Nb, Se at 0.4 Å, Se at 1.5 Å, Nb at 1.9 Å"], "other_endings": ["in the same DFT with Nb₃Se₄ ending in Se, Se₂ at 0.5 Å, Nb at 0.9 Å, Nb₂ at 1.9 Å, which ranks 0.06 J/m² behind: electron barrier 0.80 eV, hole barrier −0.12 eV, dipole +2.78 eV and work of separation 1.13 J/m², with a bare work function of 4.95 eV for Nb₃Se₄ and Se–Sr nearest across (its joined cell's furthest atom, of Sr, moved 0.70 Å; less sure, for charge in r²SCAN's own bands and a negative barrier)"], "bonding": "shortest distance across 2.69 Å (Nb–Si, the film's atom first); contacts within 1.17 times their covalent radii and 0.7 Å of both atoms' shortest: Nb–Si 2.8 per nm² at 2.69–2.72 Å, Se–Sr 5.6 per nm² at 2.80–3.44 Å, Nb–Sr 2.8 per nm² at 3.26–3.33 Å", "structure": {"cell_A": [[7.12, 0.0, 0.0], [0.0, 10.057, 0.0], [0.0, 0.0, 56.0]], "symbols": "Sr Sr Si Sr O O Sr Si Sr Sr Sr Sr Si Sr O O Sr Si Sr Sr Sr Sr Si Sr O O Sr Si Sr Sr Sr Sr Si Sr O O Sr Si Sr Sr Sr Sr Si Sr O O Sr Si Sr Sr Sr Sr Si Sr O O Sr Si Sr Sr Sr Sr Si Sr O O Sr Si Sr Sr Se Se Se Nb Nb Nb Nb Se Se Se Nb Se Se Nb Se Se Se Nb Nb Nb Nb Se Se Se Nb Se Se Nb Se Se Se Nb Nb Nb Nb Se Se Se Nb Se Se Nb Se Se Se Nb Nb Nb Nb Se Se Se Nb Se Se Nb", "substrate_atoms": 70, "positions_from_the_learned_potential_A": [[1.29, 0.06, 7.44], [1.29, 4.97, 7.44], [0.22, 7.54, 8.87], [3.93, 2.52, 8.51], [3.38, 0.05, 8.73], [3.38, 4.97, 8.73], [3.5, 7.54, 8.76], [0.12, 2.51, 8.99], [5.57, 9.89, 10.18], [5.58, 5.19, 10.18], [2.04, 0.25, 10.79], [2.04, 4.78, 10.79], [3.63, 7.54, 12.15], [6.74, 2.51, 12.28], [7.11, 0.01, 12.29], [7.11, 5.01, 12.29], [0.33, 7.54, 12.26], [3.57, 2.52, 12.45], [5.16, 9.77, 13.87], [5.16, 5.32, 13.87], [1.6, 0.29, 14.22], [1.6, 4.74, 14.22], [7.1, 7.54, 15.7], [3.96, 2.51, 15.78], [3.56, 0.0, 15.82], [3.56, 5.03, 15.82], [3.16, 7.54, 15.86], [0.02, 2.51, 15.94], [5.52, 9.77, 17.42], [5.52, 5.32, 17.42], [1.96, 0.29, 17.77], [1.96, 4.74, 17.77], [3.58, 7.54, 19.26], [6.72, 2.51, 19.33], [0.0, 0.0, 19.37], [0.0, 5.03, 19.37], [0.4, 7.54, 19.42], [3.54, 2.51, 19.49], [5.16, 9.77, 20.97], [5.16, 5.32, 20.97], [1.6, 0.29, 21.33], [1.6, 4.74, 21.33], [7.1, 7.54, 22.81], [3.96, 2.51, 22.88], [3.56, 0.0, 22.93], [3.56, 5.03, 22.93], [3.16, 7.54, 22.97], [0.02, 2.51, 23.04], [5.52, 9.77, 24.53], [5.52, 5.32, 24.53], [1.96, 0.29, 24.88], [1.96, 4.74, 24.88], [3.56, 7.55, 26.14], [6.74, 2.56, 26.56], [0.02, 10.06, 26.45], [7.09, 5.01, 26.47], [0.44, 7.46, 26.4], [3.48, 2.52, 26.72], [5.11, 9.55, 27.94], [5.04, 5.5, 28.12], [1.7, 0.05, 28.35], [1.64, 4.96, 28.88], [0.02, 7.5, 29.57], [3.72, 2.26, 30.01], [3.71, 9.93, 29.82], [3.67, 5.62, 30.13], [2.92, 7.87, 30.86], [6.85, 2.8, 30.63], [6.35, 9.86, 31.14], [5.57, 5.55, 31.63], [4.99, 5.31, 48.56], [6.78, 2.19, 48.23], [6.77, 8.55, 48.06], [4.99, 0.31, 47.5], [6.77, 5.92, 46.81], [4.99, 3.58, 46.65], [6.77, 9.29, 45.54], [4.99, 1.12, 45.12], [4.99, 7.25, 45.23], [6.77, 4.21, 44.87], [6.77, 6.5, 43.28], [6.77, 9.04, 42.84], [4.99, 5.26, 41.84], [4.99, 7.8, 41.41], [4.99, 0.09, 39.93], [6.77, 7.14, 39.45], [6.77, 3.23, 39.41], [4.99, 5.08, 39.07], [6.77, 0.72, 38.15], [4.99, 8.53, 37.9], [6.76, 4.17, 37.01], [4.99, 6.02, 36.62], [4.99, 2.11, 36.54], [6.8, 9.12, 36.15], [6.89, 1.37, 34.68], [6.84, 4.03, 34.17], [4.9, 0.06, 33.51], [5.18, 2.52, 32.91], [1.43, 5.31, 48.56], [3.22, 2.19, 48.23], [3.21, 8.55, 48.06], [1.43, 0.31, 47.5], [3.21, 5.92, 46.81], [1.43, 3.58, 46.65], [3.21, 9.29, 45.54], [1.43, 1.12, 45.12], [1.43, 7.25, 45.23], [3.21, 4.21, 44.87], [3.21, 6.5, 43.28], [3.21, 9.04, 42.84], [1.43, 5.26, 41.84], [1.43, 7.8, 41.41], [1.43, 0.09, 39.93], [3.21, 7.14, 39.45], [3.21, 3.23, 39.41], [1.43, 5.08, 39.07], [3.21, 0.72, 38.15], [1.43, 8.52, 37.94], [3.23, 4.17, 36.99], [1.44, 6.01, 36.64], [1.44, 2.15, 36.63], [3.17, 9.14, 36.15], [3.08, 1.42, 34.64], [3.26, 3.98, 33.96], [1.47, 0.08, 33.12], [1.34, 2.62, 32.75]], "relaxed_positions_A": [[1.29, 0.06, 7.44], [1.29, 4.97, 7.44], [0.22, 7.54, 8.87], [3.93, 2.52, 8.51], [3.38, 0.05, 8.73], [3.38, 4.97, 8.73], [3.5, 7.54, 8.76], [0.12, 2.51, 8.99], [5.57, 9.89, 10.18], [5.58, 5.19, 10.18], [2.04, 0.25, 10.79], [2.04, 4.78, 10.79], [3.63, 7.54, 12.15], [6.74, 2.51, 12.28], [7.11, 0.01, 12.29], [7.11, 5.01, 12.29], [0.33, 7.54, 12.26], [3.57, 2.52, 12.45], [5.16, 9.77, 13.87], [5.16, 5.32, 13.87], [1.6, 0.29, 14.22], [1.6, 4.74, 14.22], [7.1, 7.54, 15.7], [3.96, 2.51, 15.78], [3.56, 0.0, 15.82], [3.56, 5.03, 15.82], [3.16, 7.54, 15.86], [0.02, 2.51, 15.94], [5.52, 9.77, 17.42], [5.52, 5.32, 17.42], [1.96, 0.29, 17.77], [1.96, 4.74, 17.77], [3.58, 7.54, 19.26], [6.72, 2.51, 19.33], [0.0, 0.0, 19.37], [0.0, 5.03, 19.37], [0.4, 7.54, 19.42], [3.54, 2.51, 19.49], [5.16, 9.77, 20.97], [5.16, 5.32, 20.97], [1.6, 0.29, 21.33], [1.6, 4.74, 21.33], [7.1, 7.54, 22.81], [3.96, 2.51, 22.88], [3.56, 0.0, 22.93], [3.56, 5.03, 22.93], [3.16, 7.54, 22.97], [0.02, 2.51, 23.04], [5.52, 9.77, 24.53], [5.52, 5.32, 24.53], [1.96, 0.29, 24.88], [1.96, 4.74, 24.88], [3.54, 7.56, 26.21], [6.75, 2.54, 26.52], [0.0, 10.06, 26.44], [7.11, 5.0, 26.47], [0.4, 7.47, 26.39], [3.5, 2.53, 26.73], [5.13, 9.57, 28.03], [5.07, 5.46, 28.09], [1.69, 0.06, 28.31], [1.67, 4.95, 28.79], [-0.01, 7.45, 29.6], [3.77, 2.28, 30.05], [3.57, 9.98, 29.78], [3.72, 5.44, 30.09], [3.06, 7.82, 30.71], [6.97, 2.65, 30.68], [6.74, 9.74, 31.39], [5.6, 5.53, 31.64], [5.16, 5.4, 48.69], [6.94, 2.28, 48.35], [6.94, 8.64, 48.19], [5.16, 0.4, 47.63], [6.94, 6.01, 46.93], [5.16, 3.67, 46.78], [6.94, 9.39, 45.67], [5.16, 1.22, 45.24], [5.16, 7.34, 45.36], [6.94, 4.31, 45.0], [6.93, 6.59, 43.4], [6.93, 9.14, 42.97], [5.15, 5.35, 41.97], [5.16, 7.89, 41.54], [5.16, 0.19, 40.06], [6.94, 7.23, 39.58], [6.94, 3.32, 39.53], [5.16, 5.18, 39.19], [6.94, 0.82, 38.27], [5.14, 8.6, 38.05], [6.93, 4.24, 37.13], [5.15, 6.09, 36.73], [5.15, 2.2, 36.68], [6.95, 9.18, 36.29], [7.01, 1.43, 34.78], [7.0, 4.06, 34.31], [5.02, 0.1, 33.57], [5.43, 2.54, 32.92], [1.6, 5.4, 48.69], [3.38, 2.28, 48.35], [3.38, 8.64, 48.19], [1.6, 0.4, 47.63], [3.38, 6.01, 46.93], [1.6, 3.67, 46.78], [3.38, 9.39, 45.67], [1.6, 1.22, 45.24], [1.6, 7.34, 45.36], [3.38, 4.31, 45.0], [3.37, 6.59, 43.4], [3.37, 9.14, 42.97], [1.59, 5.35, 41.97], [1.6, 7.89, 41.54], [1.6, 0.19, 40.06], [3.38, 7.23, 39.58], [3.38, 3.32, 39.53], [1.6, 5.18, 39.19], [3.38, 0.82, 38.27], [1.6, 8.59, 38.07], [3.39, 4.25, 37.12], [1.61, 6.08, 36.74], [1.6, 2.22, 36.72], [3.35, 9.21, 36.29], [3.3, 1.51, 34.76], [3.44, 4.04, 33.88], [1.69, 0.13, 33.34], [1.44, 2.64, 32.85]], "largest_force_eV_per_A": 0.054}, "notes_on_the_results": {"warnings": ["The Fermi level has reached r²SCAN's own valence band, whose carriers hold it back, so the barriers are less sure. The edges are read just behind the relaxed atoms.", "A negative barrier's size isn't reliable, since the edges were corrected after the charge had settled, and the k-mesh misses the band's extremum. It means that there is little or no barrier, and that the other is about the gap.", "The joined cell has rearranged, moving an atom of Sr in Sr₃SiO by 1.2 Å, and another search could end elsewhere.", "The crystals have begun to react or mix, and the values include that. These atoms have lost at least half of their shortest bonds to their own crystal, and are bonded to the other: 1 Sr of Sr₃SiO (from O to Se)."]}, "run_times": ["structure search with the learned potential PET-MAD and D3 (126 atoms): 160 s on 16 vCPUs (Intel Xeon).", "r²SCAN+rVV10 potentials and edges of a bulk crystal in our DFT code (20 atoms): 8 s on 16 vCPUs (AMD EPYC).", "HSE06 band edges of a bulk crystal in our DFT code (20 atoms): 11 s on 60 vCPUs (AMD EPYC).", "r²SCAN+rVV10 relaxation of a slab in our DFT code, 5 runs (56 to 126 atoms): 75 to 1,680 s each on 16 vCPUs (Intel Xeon).", "r²SCAN+rVV10 single point of a slab in our DFT code, 2 runs (126 atoms): 298 to 361 s each on 60 vCPUs (AMD EPYC, Intel Xeon).", "r²SCAN+rVV10 single point of a slab in our DFT code, 3 runs (56 to 70 atoms): 145 to 170 s each on 16 vCPUs (Intel Xeon)."]}